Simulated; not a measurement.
{"formula": "FrAu3S2", "space_group": "P-3m1", "property": "effective masses", "method": {"name": "r²SCAN+rVV10 without spin–orbit coupling or phonons, as the bare bands' conductivity masses, averaged over each edge's carriers at 300 K", "program": "The DFT code and BoltzTraP2 26.3.1", "known_error": "In our tests against HSE06 with spin–orbit coupling, r²SCAN's mean masses were 8% off for the electrons of 12 semiconductors and 13% off for the holes of nine, which were mostly too light."}, "notes": ["A carrier's mass is the harmonic mean over directions.", "The distance to the next band is the least at one k-point, among the states within 0.1 eV of the edge.", "Spin–orbit coupling on its heavy atoms can change the masses markedly.", "Spin–orbit coupling splits a degenerate valence top, and can make the holes' density-of-states mass lighter.", "The remaining notes are on the crystal's structure and ground state.", "Nearly all the compounds of Fr from which the hull is built are copies of like elements' compounds, so a missing competing phase is likelier than usual.", "The gap in r²SCAN+rVV10 is typically 20 to 30% too narrow, by our tests.", "With spin–orbit coupling a gap in r²SCAN+rVV10 is usually too narrow, so it needn't be nearer the real one than the gap without."], "caution": "Some of these results are doubtful; see the notes after them.", "structure": {"cell": {"a": 6.307, "c": 4.964}, "sites": [["Fr", "1a", 0, 0, 0], ["Au", "3f", 0.5, 0, 0.5], ["S", "2d", "1/3", "2/3", 0.2083]], "relaxed_in": "r²SCAN+rVV10", "starting_structure": "a guess, made by putting other elements into another crystal's structure, with its cell estimated from like compounds, by learned potentials and a fit to DFT's volumes"}, "values": {"electron_mass_mₑ": 0.35, "electron_masses_by_direction_mₑ": {"in the ab plane": 0.33, "along c": 0.39}, "electron_density_of_states_mass_mₑ": 0.75, "effective_density_of_conduction_states_at_300_K_per_cm3": 1.6e+19, "conduction_bottom_at": "M", "distance_to_the_next_conduction_band_eV": 0.96, "hole_mass_mₑ": 0.66, "hole_masses_by_direction_mₑ": {"in the ab plane": 0.51, "along c": 1.6}, "hole_density_of_states_mass_mₑ": 1.2, "effective_density_of_valence_states_at_300_K_per_cm3": 3.3e+19, "valence_top_at": "A", "distance_to_the_next_valence_band_eV": 0.0}, "ground_state": {"method": "r²SCAN+rVV10", "program": "dft", "energy_above_hull_meV_per_atom": 0, "magnetic_order": "none"}, "notes_on_the_results": {"notes": ["Two bands meet at the valence top, to within 5 meV.", "With spin–orbit coupling the conduction bottom is at A, so the electrons' masses may differ from these."]}, "run_times": {"this_property": ["r²SCAN+rVV10 single point with band energies, 2 runs (6 atoms, 80 k-points): 26 s (bands at 53 k-points) and 26 s (bands at 58 k-points) on 4 vCPUs (Intel Xeon).", "r²SCAN+rVV10 single point with band energies, 4 runs (6 atoms, 80 k-points): from 5 s (bands at 193 k-points) to 16 s (bands at 320 k-points) on 16 vCPUs, summing to 33 s.", "BoltzTraP2, band interpolation and Boltzmann transport (6 atoms, 4 bands, 497 irreducible k-points): 31 s on 4 vCPUs (Intel Xeon).", "Together these used 14 vCPU-minutes."]}}